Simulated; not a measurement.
{"material": "Fm-3m Cu(100) on Pmc2₁ ScAlN₂(010) [wurtzite (10-10)]", "family": "metals on semiconductors and insulators", "design": {"substrate": "ScAlN2", "film": "Cu", "fit": 1}, "method": "One abrupt interface between two stoichiometric slabs in vacuum, at 0 K, with the film strained to the substrate. Indices are on the axes of each space group's standard setting. Each crystal was relaxed beforehand in r²SCAN+rVV10 in VASP. The learned potential PET-MAD ranked its faces and endings, and with D3 chose the arrangement, and but for magnetic metals and some other magnets set the film's thinning and inner displacements and each slab's far face, which DFT holds as they are. r²SCAN+rVV10 in our DFT code (PAW, 480 eV, dipole correction) relaxed up to 6 Å on each side of the interface, and the same atoms of each slab alone, for up to three pairs of endings. The values are those of the pair with the highest work of separation less the cost of its two cuts, which is the potential's less what the bare slabs gain in DFT. Band edges are those of the unstrained bulk crystals in HSE06, plus any spin–orbit shift from r²SCAN in VASP, lined up by the atoms' potentials in each slab's middle, and followed to the interface along any field there.", "check_against_measurements": {"summary": "The barriers were compared with published measurements on 249 pairs, whatever face was measured and with a pair's two barriers related by its measured gap, and were 0.45 eV off for electrons and 0.53 for holes (root mean square), with the largest misses on wide gaps. Their differences between two substrates under one metal beat predicting none, though for electrons only narrowly without the gaps of over 5 eV, but those between two metals on one substrate didn't: they were 0.44 eV off against 0.38, though 70% of those measured at 0.2 eV or more had the right sign. The works were compared with those of 62 pairs, mostly from liquid drops on ceramics or glass and then raised by 28% (the median by which the solid metals' calculated surface energies exceed their liquids' measured surface tensions), and were 0.76 J/m² too high on average, most of all on nitrides, SiC and diamond, and their differences were worse than predicting none (1.04 against 0.54 J/m²). The dipole is unchecked. Where two metals' barriers were calculated to differ by 0.65 eV or more, the measured difference was typically a third of that, so a ranking of metals is the calculation's, and may not hold in real contacts. The 25 electron barriers that were calculated at 0.6 eV or less, with 1.5 eV or more for holes, were 0.5 eV too low on average. About a fifth of the library was added after this comparison: most of its magnets, ordered alloys and semimetals, every crystal of over 24 atoms, and those with Pr, Nd or a noble gas. Eleven electron barriers with those metals, seven of them Cr's, were then 0.77 eV off, or 0.43 without Cr on BN, which was 2.2 eV too low. Three more were stopped unfinished.", "properties": {"electron barrier": {"bar": "missed, with an error in a change of substrate of 0.63 eV, against a bar of 0.40 and 1.31 for predicting no change", "least_change_taken_as_resolved": "0.65 eV"}, "hole barrier": {"bar": "missed, with an error in a change of substrate of 0.80 eV, against a bar of 0.40 and 1.71 for predicting no change", "least_change_taken_as_resolved": "0.8 eV"}}, "failed": {"a barrier's change between two metals on one substrate": "an error of 0.44 eV, against a bar of 0.40 and 0.38 for predicting no change", "work of separation": "an error in a change of 1.04 J/m², against a bar of 0.45 and 0.54 for predicting no change"}}, "warnings": ["Under this face, ScAlN₂'s ordered cell has planes with unlike shares of Sc and Al, where a random alloy's are alike. So its bare levels and the values belong to this ordering and ending, and needn't be the alloy's.", "ScAlN₂ is a small ordered cell, which stands for a crystal whose mixed atoms are usually disordered. Its gap and band edges may differ from a random one's by a few tenths of an eV.", "Nothing tests how far the two crystals would react in time, or whether this interface could be grown. Other faces, endings or oxygen contents can give very different values."], "caution": "Some of these results are doubtful; see the notes after them.", "substrate": {"formula": "ScAlN2", "space_group": "Pmc2_1", "lattice_lengths_A": [3.322, 5.916, 4.934], "face": "(010)", "cells_in_the_ending": 1, "outer_planes_before_relaxing": "ScN, AlN at 1.0 Å, AlN at 2.8 Å", "on_the_relaxed_bare_face": "each element's outermost atom lies at a depth of 0.0 Å for Sc, 0.0 Å for N and 0.9 Å for Al", "hse06_gap_eV": 4.21, "r2scan_rvv10_gap_without_spin_orbit_coupling_eV": 3.37, "spin_orbit_coupling_included": false, "bare_ionisation_energy_eV": 4.51, "bare_electron_affinity_eV": 0.3}, "film": {"formula": "Cu", "space_group": "Fm-3m", "lattice_lengths_A": [3.569, 3.569, 3.569], "face": "(100)", "cells_in_the_ending": 1, "outer_planes_before_relaxing": "Cu, Cu at 1.8 Å", "note": "The lattice lengths are the unstrained crystal's, and the bare levels the strained film's.", "bare_work_function_eV": 4.62}, "fit": "8 cells of Cu(100) on 3 of ScAlN₂(010), with [011] along [001], in 49.2 Å² and 152 atoms; the film is strained by −1.3% and −2.3% in the plane and +2.2% along its normal", "values": {"electron_barrier_eV": 2.23, "hole_barrier_eV": 1.98, "work_of_separation_J_per_m2": 2.11, "shortest_distance_across_A": 2.0, "interface_dipole_eV": 2.08}, "standard_errors": {}, "definitions": {"electron_barrier_eV": "The substrate's conduction edge less the Fermi level.", "hole_barrier_eV": "The Fermi level less the substrate's valence edge.", "work_of_separation_J_per_m2": "The energy to part the interface into two relaxed slabs, with the film still strained.", "shortest_distance_across_A": "The shortest distance between an atom of the substrate and one of the film.", "interface_dipole_eV": "How far joining raises the film's levels against the substrate's, from where a common vacuum level puts them."}, "search": ["the learned potential PET-MAD, with D3's dispersion, relaxed 32 placings, and has a work of separation of 2.32 J/m² for this one", "ScAlN₂ ends, before relaxing and in one cell of its face, in ScN, AlN at 1.0 Å, AlN at 2.8 Å", "ScAlN₂'s indices are on its ordered cell's axes, and its (010) is the (10-10) face of its parent wurtzite"], "other_endings": [], "bonding": "shortest distance across 2.00 Å (Cu–N, the film's atom first); contacts within 1.17 times their covalent radii and 0.7 Å of both atoms' shortest: Cu–N 6.1 per nm² at 2.00–2.07 Å, Cu–Sc 10.2 per nm² at 2.54–2.94 Å", "structure": {"cell_A": [[0.0, 4.934, 0.0], [-9.965, 0.0, 0.0], [0.0, 0.0, 48.0]], "symbols": "Sc N Al N N Al N Sc Sc N Al N N Al N Sc Sc N Al N N Al N Sc Sc N Al N N Al N Sc Sc N Al N N Al N Sc Sc N Al N N Al N Sc Sc N Al N N Al N Sc Sc N Al N N Al N Sc Sc N Al N N Al N Sc Sc N Al N N Al N Sc Sc N Al N N Al N Sc Sc N Al N N Al N Sc Cu Cu Cu Cu Cu Cu Cu Cu Cu Cu Cu Cu Cu Cu Cu Cu Cu Cu Cu Cu Cu Cu Cu Cu Cu Cu Cu Cu Cu Cu Cu Cu Cu Cu Cu Cu Cu Cu Cu Cu Cu Cu Cu Cu Cu Cu Cu Cu Cu Cu Cu Cu Cu Cu Cu Cu", "substrate_atoms": 96, "positions_from_the_learned_potential_A": [[-6.65, 4.9, 6.79], [-6.65, 2.86, 6.81], [-4.99, 2.43, 7.65], [-4.99, 0.51, 7.8], [-4.99, 2.97, 9.47], [-4.99, 4.84, 9.58], [-6.65, 0.31, 10.49], [-6.65, 2.47, 10.54], [-6.64, 0.0, 12.61], [-6.64, 2.77, 12.65], [-4.98, 2.38, 13.58], [-4.98, 0.5, 13.7], [-4.98, 2.96, 15.35], [-4.98, 4.84, 15.47], [-6.64, 0.31, 16.4], [-6.64, 2.47, 16.45], [-6.64, 0.0, 18.52], [-6.64, 2.77, 18.57], [-4.98, 2.38, 19.5], [-4.98, 0.5, 19.62], [-4.98, 2.96, 21.27], [-4.98, 4.84, 21.39], [-6.64, 0.31, 22.31], [-6.64, 2.47, 22.36], [-6.64, 0.01, 24.43], [-6.64, 2.77, 24.47], [-4.97, 2.38, 25.38], [-4.97, 0.51, 25.52], [-4.97, 2.98, 27.15], [-4.98, 4.86, 27.3], [-6.64, 0.34, 28.18], [-6.64, 2.48, 28.18], [-3.33, 4.9, 6.79], [-3.33, 2.86, 6.81], [-1.67, 2.43, 7.65], [-1.67, 0.51, 7.8], [-1.67, 2.97, 9.47], [-1.67, 4.84, 9.58], [-3.33, 0.31, 10.49], [-3.33, 2.47, 10.54], [-3.32, 0.0, 12.61], [-3.32, 2.77, 12.65], [-1.66, 2.38, 13.58], [-1.66, 0.5, 13.7], [-1.66, 2.96, 15.35], [-1.66, 4.84, 15.47], [-3.32, 0.31, 16.4], [-3.32, 2.47, 16.45], [-3.32, 0.0, 18.52], [-3.32, 2.77, 18.57], [-1.66, 2.38, 19.5], [-1.66, 0.5, 19.62], [-1.66, 2.96, 21.27], [-1.66, 4.84, 21.39], [-3.32, 0.31, 22.31], [-3.32, 2.47, 22.36], [-3.31, 0.01, 24.43], [-3.31, 2.78, 24.47], [-1.66, 2.38, 25.38], [-1.66, 0.51, 25.54], [-1.66, 2.99, 27.15], [-1.66, 4.87, 27.32], [-3.33, 0.34, 28.24], [-3.31, 2.48, 28.21], [-0.01, 4.9, 6.79], [-0.01, 2.86, 6.81], [-8.31, 2.43, 7.65], [-8.31, 0.51, 7.8], [-8.31, 2.97, 9.47], [-8.31, 4.84, 9.58], [-0.0, 0.31, 10.49], [-0.0, 2.47, 10.54], [0.0, 0.0, 12.61], [0.0, 2.77, 12.65], [-8.3, 2.38, 13.58], [-8.3, 0.5, 13.7], [-8.3, 2.96, 15.35], [-8.3, 4.84, 15.47], [0.0, 0.31, 16.4], [0.0, 2.47, 16.45], [0.0, 0.0, 18.52], [0.0, 2.77, 18.57], [-8.3, 2.38, 19.5], [-8.3, 0.5, 19.62], [-8.3, 2.96, 21.27], [-8.3, 4.84, 21.39], [0.0, 0.31, 22.31], [0.0, 2.47, 22.36], [-0.0, 0.01, 24.43], [-0.0, 2.78, 24.47], [-8.31, 2.38, 25.38], [-8.31, 0.5, 25.51], [-8.31, 2.98, 27.14], [-8.3, 4.86, 27.29], [-9.95, 0.34, 28.23], [-0.0, 2.48, 28.21], [-1.7, 0.32, 41.21], [-0.45, 1.55, 39.45], [-1.7, 0.32, 37.64], [-0.45, 1.55, 35.84], [-1.7, 0.32, 34.06], [-0.46, 1.52, 32.22], [-1.71, 0.36, 30.23], [-9.17, 0.32, 41.21], [-7.93, 1.55, 39.45], [-9.17, 0.32, 37.64], [-7.93, 1.55, 35.84], [-9.18, 0.32, 34.07], [-7.94, 1.47, 32.25], [-9.26, 0.3, 30.16], [-6.68, 0.32, 41.21], [-5.44, 1.55, 39.45], [-6.68, 0.32, 37.64], [-5.44, 1.55, 35.84], [-6.68, 0.31, 34.08], [-5.42, 1.47, 32.25], [-6.68, 0.25, 30.17], [-4.19, 0.32, 41.21], [-2.94, 1.55, 39.45], [-4.19, 0.32, 37.64], [-2.94, 1.55, 35.84], [-4.18, 0.32, 34.07], [-2.94, 1.52, 32.22], [-4.12, 0.28, 30.16], [-1.7, 2.78, 41.21], [-0.45, 4.02, 39.45], [-1.7, 2.78, 37.64], [-0.45, 4.02, 35.84], [-1.7, 2.79, 34.02], [-0.45, 4.08, 32.23], [-1.69, 2.83, 30.57], [-9.17, 2.78, 41.21], [-7.93, 4.02, 39.45], [-9.17, 2.78, 37.64], [-7.93, 4.02, 35.84], [-9.18, 2.78, 34.01], [-7.93, 4.08, 32.25], [-9.12, 2.79, 30.64], [-6.68, 2.78, 41.21], [-5.44, 4.02, 39.45], [-6.68, 2.78, 37.64], [-5.44, 4.02, 35.84], [-6.68, 2.78, 34.01], [-5.43, 4.07, 32.25], [-6.68, 2.75, 30.7], [-4.19, 2.78, 41.21], [-2.94, 4.02, 39.45], [-4.19, 2.78, 37.64], [-2.94, 4.02, 35.84], [-4.19, 2.78, 34.02], [-2.95, 4.07, 32.23], [-4.24, 2.78, 30.63]], "relaxed_positions_A": [[-6.65, 4.9, 6.79], [-6.65, 2.86, 6.81], [-4.99, 2.43, 7.65], [-4.99, 0.51, 7.8], [-4.99, 2.97, 9.47], [-4.99, 4.84, 9.58], [-6.65, 0.31, 10.49], [-6.65, 2.47, 10.54], [-6.64, 0.0, 12.61], [-6.64, 2.77, 12.65], [-4.98, 2.38, 13.58], [-4.98, 0.5, 13.7], [-4.98, 2.96, 15.35], [-4.98, 4.84, 15.47], [-6.64, 0.31, 16.4], [-6.64, 2.47, 16.45], [-6.64, 0.0, 18.52], [-6.64, 2.77, 18.57], [-4.98, 2.38, 19.5], [-4.98, 0.5, 19.62], [-4.98, 2.96, 21.27], [-4.98, 4.84, 21.39], [-6.64, 0.31, 22.31], [-6.64, 2.47, 22.36], [-6.64, 0.0, 24.43], [-6.64, 2.78, 24.47], [-4.98, 2.37, 25.38], [-4.98, 0.5, 25.51], [-4.97, 2.97, 27.15], [-4.99, 4.85, 27.29], [-6.64, 0.35, 28.16], [-6.64, 2.48, 28.2], [-3.33, 4.9, 6.79], [-3.33, 2.86, 6.81], [-1.67, 2.43, 7.65], [-1.67, 0.51, 7.8], [-1.67, 2.97, 9.47], [-1.67, 4.84, 9.58], [-3.33, 0.31, 10.49], [-3.33, 2.47, 10.54], [-3.32, 0.0, 12.61], [-3.32, 2.77, 12.65], [-1.66, 2.38, 13.58], [-1.66, 0.5, 13.7], [-1.66, 2.96, 15.35], [-1.66, 4.84, 15.47], [-3.32, 0.31, 16.4], [-3.32, 2.47, 16.45], [-3.32, 0.0, 18.52], [-3.32, 2.77, 18.57], [-1.66, 2.38, 19.5], [-1.66, 0.5, 19.62], [-1.66, 2.96, 21.27], [-1.66, 4.84, 21.39], [-3.32, 0.31, 22.31], [-3.32, 2.47, 22.36], [-3.31, 0.0, 24.43], [-3.32, 2.78, 24.47], [-1.66, 2.38, 25.4], [-1.66, 0.5, 25.54], [-1.66, 2.98, 27.17], [-1.66, 4.86, 27.33], [-3.34, 0.35, 28.22], [-3.32, 2.49, 28.24], [-0.01, 4.9, 6.79], [-0.01, 2.86, 6.81], [-8.31, 2.43, 7.65], [-8.31, 0.51, 7.8], [-8.31, 2.97, 9.47], [-8.31, 4.84, 9.58], [-0.0, 0.31, 10.49], [-0.0, 2.47, 10.54], [0.0, 0.0, 12.61], [0.0, 2.77, 12.65], [-8.3, 2.38, 13.58], [-8.3, 0.5, 13.7], [-8.3, 2.96, 15.35], [-8.3, 4.84, 15.47], [0.0, 0.31, 16.4], [0.0, 2.47, 16.45], [0.0, 0.0, 18.52], [0.0, 2.77, 18.57], [-8.3, 2.38, 19.5], [-8.3, 0.5, 19.62], [-8.3, 2.96, 21.27], [-8.3, 4.84, 21.39], [0.0, 0.31, 22.31], [0.0, 2.47, 22.36], [-0.01, 0.0, 24.43], [-0.01, 2.78, 24.47], [-8.31, 2.37, 25.38], [-8.31, 0.5, 25.51], [-8.31, 2.97, 27.15], [-8.3, 4.85, 27.29], [-9.95, 0.35, 28.21], [-0.0, 2.49, 28.24], [-1.7, 0.32, 41.29], [-0.45, 1.55, 39.53], [-1.7, 0.32, 37.72], [-0.45, 1.55, 35.92], [-1.7, 0.33, 34.12], [-0.45, 1.53, 32.29], [-1.7, 0.37, 30.4], [-9.17, 0.32, 41.29], [-7.93, 1.55, 39.53], [-9.17, 0.32, 37.72], [-7.92, 1.55, 35.92], [-9.17, 0.32, 34.13], [-7.93, 1.47, 32.28], [-9.28, 0.27, 30.15], [-6.68, 0.32, 41.29], [-5.43, 1.55, 39.53], [-6.68, 0.32, 37.72], [-5.43, 1.55, 35.92], [-6.68, 0.31, 34.13], [-5.43, 1.47, 32.28], [-6.67, 0.25, 30.16], [-4.19, 0.32, 41.29], [-2.94, 1.55, 39.53], [-4.19, 0.32, 37.72], [-2.94, 1.55, 35.92], [-4.19, 0.32, 34.13], [-2.94, 1.53, 32.29], [-4.08, 0.28, 30.15], [-1.7, 2.79, 41.29], [-0.45, 4.02, 39.53], [-1.7, 2.79, 37.72], [-0.45, 4.02, 35.92], [-1.7, 2.8, 34.09], [-0.44, 4.07, 32.29], [-1.69, 2.83, 30.62], [-9.17, 2.79, 41.29], [-7.93, 4.02, 39.53], [-9.17, 2.79, 37.72], [-7.92, 4.02, 35.92], [-9.17, 2.79, 34.08], [-7.93, 4.07, 32.28], [-9.12, 2.78, 30.67], [-6.68, 2.79, 41.29], [-5.43, 4.02, 39.53], [-6.68, 2.79, 37.72], [-5.43, 4.02, 35.92], [-6.68, 2.78, 34.07], [-5.43, 4.07, 32.28], [-6.68, 2.76, 30.72], [-4.19, 2.79, 41.29], [-2.94, 4.02, 39.53], [-4.19, 2.79, 37.72], [-2.94, 4.02, 35.92], [-4.19, 2.79, 34.08], [-2.95, 4.07, 32.29], [-4.24, 2.78, 30.67]], "largest_force_eV_per_A": 0.045}, "notes_on_the_results": {"known_limit": "Against measurements of liquid metals on crystals with a gap, this method's works of separation did worse than predicting no change. They are those of ideal, clean faces, and can be many times the measured ones, above all on diamond, SiC and nitrides. "}, "run_times": ["structure search with the learned potential PET-MAD and D3 (152 atoms): 274 s on 16 vCPUs (AMD EPYC).", "r²SCAN+rVV10 potentials and edges of a bulk crystal in our DFT code (8 atoms): 4 s on 16 vCPUs (AMD EPYC).", "HSE06 band edges of a bulk crystal in our DFT code (8 atoms): 5 s on 16 vCPUs (AMD EPYC).", "r²SCAN+rVV10 relaxation of a slab in our DFT code, 3 runs (56 to 152 atoms): 19 to 849 s each on 16 vCPUs (AMD EPYC).", "r²SCAN+rVV10 single point of a slab in our DFT code (152 atoms): 418 s on 60 vCPUs (AMD EPYC).", "r²SCAN+rVV10 single point of a slab in our DFT code, 2 runs (56 to 96 atoms): 39 to 129 s each on 16 vCPUs (AMD EPYC, Intel Xeon)."]}